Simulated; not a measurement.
{"formula": "La3CuIn3", "space_group": "C2/m", "property": "plasma frequency and Fermi velocity", "method": {"name": "r²SCAN", "program": "The DFT code and BoltzTraP2 26.3.1", "known_error": "In our tests on 28 metals, its plasma frequencies missed the measured ones by 13% in the median and were mostly too high, most of all in the magnets Fe and FeSn, at 1.7 and 2.6 times the measured."}, "notes": ["BoltzTraP2 interpolated the bands from 1009 irreducible k-points. The sums over the Fermi surface are at 300 K, without spin–orbit coupling. The plasma frequency is Drude's, unscreened. All electrons are taken to have one mean free path λ, which isn't calculated. Correlations that make electrons heavier are left out."], "values": {"plasma_frequency_eV": 1.82, "rms_fermi_velocity_1e5_m_per_s": 2.33, "resistivity_times_mean_free_path_1e-16_ohm_m2": 38.4, "lowest_plasma_frequency_eV": 1.42, "highest_plasma_frequency_eV": 2.22, "resistivity_times_mean_free_path_along_best_axis_1e-16_ohm_m2": 27.2, "resistivity_times_mean_free_path_along_worst_axis_1e-16_ohm_m2": 62.0}, "structure": {"cell": {"a": 11.524, "b": 4.78, "c": 16.032, "beta": 111.57}, "sites": [["La", "4i", 0.0129, 0, 0.2656], ["La", "4i", 0.1774, 0, 0.5805], ["La", "4i", 0.3391, 0, 0.8896], ["Cu", "4i", 0.3563, 0, 0.1059], ["In", "4i", 0.0952, 0, 0.9563], ["In", "4i", 0.303, 0, 0.2612], ["In", "4i", 0.4618, 0, 0.5774]], "relaxed_in": "r²SCAN", "starting_structure": "a guess, made by putting other elements into a known structure and scaling its cell"}, "ground_state": {"method": "r²SCAN", "program": "dft", "energy_above_hull_meV_per_atom": 46, "magnetic_order": "none"}, "notes_on_the_results": {"notes": ["The plasma frequency is 2.22 eV along b, 1.72 at 17° from a and 1.42 at 17° from the normal to the ab plane, with a root mean square of 1.82. On their own k-mesh, these sums have 0.68 states per eV and atom at the Fermi level.", "The resistivity times λ is 27.2 × 10⁻¹⁶ Ω m² along b, 39.6 at 12° from a and 62.0 at 12° from the normal to the ab plane, with a harmonic mean of 38.4."]}, "run_times": {"this_property": ["r²SCAN single point with band energies, 7 runs (14 atoms, 120 k-points): from 28 s (bands at 64 k-points) to 3.2 min (bands at 1,009 k-points) on 16 vCPUs, summing to 10 min.", "BoltzTraP2, band interpolation and Boltzmann transport, 4 runs (14 atoms, 11 bands): from 3 s (64 irreducible k-points) to 8 s (1,009 irreducible k-points) on 4 vCPUs (AMD EPYC), summing to 19 s.", "Together these used 2.7 vCPU-hours."]}}